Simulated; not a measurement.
{"formula": "Fr2SnCl6", "space_group": "Fm-3m", "property": "effective masses", "method": {"name": "r²SCAN+rVV10 without spin–orbit coupling or phonons, as the bare bands' conductivity masses, averaged over each edge's carriers at 300 K", "program": "The DFT code and BoltzTraP2 26.3.1", "known_error": "In our tests against HSE06 with spin–orbit coupling, r²SCAN's mean masses were 8% off for the electrons of 12 semiconductors and 13% off for the holes of nine, which were mostly too light."}, "notes": ["The distance to the next band is the least at one k-point, among the states within 0.1 eV of the edge.", "Spin–orbit coupling splits a degenerate valence top, and in our tests on nine cubic crystals made the holes' density-of-states mass 1.8 times lighter.", "The remaining notes are on the crystal's structure and ground state.", "Nearly all the compounds of Fr from which the hull is built are copies of like elements' compounds, so a missing competing phase is likelier than usual.", "The gap of a halide in r²SCAN+rVV10 is typically 25 to 35% too narrow, by our tests."], "values": {"electron_mass_mₑ": 0.61, "electron_density_of_states_mass_mₑ": 0.59, "effective_density_of_conduction_states_at_300_K_per_cm3": 1.1e+19, "conduction_bottom_at": "Γ", "distance_to_the_next_conduction_band_eV": 3.51, "hole_mass_mₑ": 3.0, "hole_density_of_states_mass_mₑ": 10, "effective_density_of_valence_states_at_300_K_per_cm3": 8.4e+20, "valence_top_at": "Γ", "distance_to_the_next_valence_band_eV": 0.0}, "structure": {"cell": {"a": 10.436}, "sites": [["Fr", "8c", 0.25, 0.25, 0.25], ["Sn", "4a", 0, 0, 0], ["Cl", "24e", 0.2352, 0, 0]], "relaxed_in": "r²SCAN+rVV10", "starting_structure": "a guess, made by putting other elements into another crystal's structure, with its cell estimated from like compounds, by learned potentials and a fit to DFT's volumes"}, "ground_state": {"method": "r²SCAN+rVV10", "program": "dft", "energy_above_hull_meV_per_atom": 0, "magnetic_order": "none"}, "notes_on_the_results": {"notes": ["Three bands meet at the valence top, to within 5 meV."]}, "run_times": {"this_property": ["r²SCAN+rVV10 single point with band energies, 3 runs (9 atoms, 3×3×3 k-mesh): from 24 s (bands at 1 k-point) to 29 s (bands at 16 k-points) on 4 vCPUs (Intel Xeon), summing to 79 s.", "r²SCAN+rVV10 single point with band energies, 4 runs (9 atoms, 3×3×3 k-mesh): from 7 s (bands at 121 k-points) to 38 s (bands at 320 k-points) on 16 vCPUs, summing to 94 s.", "BoltzTraP2, band interpolation and Boltzmann transport (9 atoms, 7 bands, 196 irreducible k-points): 8 s on 4 vCPUs (Intel Xeon).", "Together these used 31 vCPU-minutes."]}}